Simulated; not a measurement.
{"material": "Ia-3 Lu₂O₃(110) on P-3m1 La₂O₃(0001)", "family": "junctions of semiconductors and insulators", "design": {"substrate": "La2O3", "film": "Lu2O3", "fit": 1}, "method": "One abrupt interface between two stoichiometric slabs in vacuum, at 0 K, with the film strained to the substrate. Indices are on the axes of each space group's standard setting. Each crystal was relaxed beforehand in r²SCAN+rVV10 in VASP. The learned potential PET-MAD ranked its faces and endings, and with D3 chose the arrangement, and but for magnetic metals and some other magnets set the film's thinning and inner displacements and each slab's far face, which DFT holds as they are. r²SCAN+rVV10 in our DFT code (PAW, 480 eV, dipole correction) relaxed up to 6 Å on each side of the interface, and the same atoms of each slab alone, for up to three pairs of endings. The values are those of the pair with the highest work of separation less the cost of its two cuts, which is the potential's less what the bare slabs gain in DFT. Band edges are those of the unstrained bulk crystals in HSE06, plus any spin–orbit shift from r²SCAN in VASP, lined up by the atoms' potentials in each slab's middle, and followed to the interface along any field there.", "check_against_measurements": {"summary": "The valence offsets were compared with published measurements on 103 pairs, whatever face was measured, and the conduction offsets on 40, many of them derived from measured gaps. They were 0.91 and 0.93 eV off (root mean square). Half of the valence offsets were within 0.38 eV, but 19 missed by over 1 eV, and the worst by 3.9 eV. Sorted afterwards, those with a face that is said to be made neutral by a partly filled plane, or with a warning of a field, did no better than predicting no change, and those with a gap of over 6 eV were about 1.2 eV off. The work and the dipole are unchecked. About a fifth of the library was added after this comparison: most of its magnets, ordered alloys and semimetals, every crystal of over 24 atoms, and those with Pr, Nd or a noble gas.", "properties": {"valence offset": {"bar": "missed, with a mean error in a change of 0.92 eV, against a bar of 0.35 and 1.76 for predicting no change", "least_change_taken_as_resolved": "0.95 eV"}, "conduction offset": {"bar": "missed, with a mean error in a change of 0.70 eV, against a bar of 0.35 and 1.42 for predicting no change", "least_change_taken_as_resolved": "0.95 eV"}}}, "warnings": ["The 4f electrons of Lu are held in the core, as for a trivalent atom, by pslibrary's PAW files with an added f projector that was set by agreement with VASP.", "Only those faces of Lu₂O₃ that have small cells were tried, so it may have one of lower energy.", "Nothing tests how far the two crystals would react in time, or whether this interface could be grown. Other faces, endings or oxygen contents can give very different values."], "caution": "Some of these results are doubtful; see the notes after them.", "substrate": {"formula": "La2O3", "space_group": "P-3m1", "face": "(0001)", "cells_in_the_ending": 1, "outer_planes_before_relaxing": "O, La at 0.7 Å, O at 2.1 Å", "on_the_relaxed_bare_face": "each element's outermost atom lies at a depth of 0.0 Å for O and 0.6 Å for La", "hse06_gap_eV": 5.27, "r2scan_rvv10_gap_without_spin_orbit_coupling_eV": 4.18, "spin_orbit_coupling_included": true, "bare_ionisation_energy_eV": 6.37, "bare_electron_affinity_eV": 1.09}, "film": {"formula": "Lu2O3", "space_group": "Ia-3", "face": "(110)", "cells_in_the_ending": 1, "outer_planes_before_relaxing": "Lu₃O₃, LuO₃ at 0.4 Å, LuO₃ at 1.8 Å, Lu₃O₂ at 2.2 Å", "on_the_relaxed_bare_face": "each element's outermost atom lies at a depth of 0.0 Å for O and 0.1 Å for Lu", "note": "The lattice lengths are the unstrained crystal's, and the bare levels the strained film's.", "hse06_gap_eV": 5.72, "r2scan_rvv10_gap_without_spin_orbit_coupling_eV": 4.64, "spin_orbit_coupling_included": true, "bare_ionisation_energy_eV": 6.06, "bare_electron_affinity_eV": 0.34}, "fit": "2 cells of Lu₂O₃(110) on 11 of La₂O₃(0001), with [001] along [5-4-10], in 146.7 Å² and 365 atoms; the film is strained by +2.7% and −3.7% in the plane and +0.4% along its normal", "values": {"valence_offset_eV": -0.0, "conduction_offset_eV": 0.44, "work_of_separation_J_per_m2": 1.41, "shortest_distance_across_A": 2.09, "interface_dipole_eV": -0.31, "alignment": "between types I and II, as the two valence edges are nearly level"}, "standard_errors": {}, "definitions": {"valence_offset_eV": "The film's valence edge less the substrate's.", "conduction_offset_eV": "The film's conduction edge less the substrate's.", "work_of_separation_J_per_m2": "The energy to part the interface into two relaxed slabs, with the film still strained.", "shortest_distance_across_A": "The shortest distance between an atom of the substrate and one of the film.", "interface_dipole_eV": "How far joining raises the film's levels against the substrate's, from where a common vacuum level puts them."}, "search": ["the learned potential PET-MAD, with D3's dispersion, relaxed 32 placings of 2 pairs of endings, and has a work of separation of 1.51 J/m² for this one", "La₂O₃ ends, before relaxing and in one cell of its face, in O, La at 0.7 Å, O at 2.1 Å", "Lu₂O₃ ends, before relaxing and in one cell of its face, in Lu₃O₃, LuO₃ at 0.4 Å, LuO₃ at 1.8 Å, Lu₃O₂ at 2.2 Å"], "other_endings": ["in the same DFT with Lu₂O₃ ending in LuO₃, Lu₃O₂ at 0.4 Å, O at 0.6 Å, Lu₃O₃ at 2.0 Å, which ranks 0.12 J/m² behind: valence offset −0.26 eV, conduction offset +0.18 eV, dipole −0.37 eV and work of separation 1.30 J/m², with a bare ionisation energy of 6.26 eV for Lu₂O₃ and Lu–O nearest across (its joined cell's furthest atom, of O, moved 1.05 Å)"], "bonding": "shortest distance across 2.09 Å (Lu–O, the film's atom first); contacts within 1.17 times their covalent radii and 0.7 Å of both atoms' shortest: Lu–O 6.1 per nm² at 2.09–2.36 Å, O–La 6.8 per nm² at 2.37–3.02 Å", "structure": {"cell_A": [[-1.962, 10.195, 0.0], [-13.734, -3.398, 0.0], [0.0, 0.0, 50.4]], "symbols": "O La O La O O La O La O O La O La O O La O La O O La O La O O La O La O O La O La O O La O La O O La O La O O La O La O O La O La O O La O La O O La O La O O La O La O O La O La O O La O La O O La O La O O La O La O O La O La O O La O La O O La O La O O La O La O O La O La O O La O La O O La O La O O La O La O O La O La O O La O La O O La O La O O La O La O O La O La O O La O La O O La O La O O Lu O O Lu Lu O O Lu O Lu O O O Lu Lu O O O Lu O Lu O O Lu Lu O O Lu O Lu O O O Lu Lu O O O Lu O Lu O O Lu Lu O O Lu O Lu O O O Lu Lu O O O Lu O Lu O O Lu Lu O O Lu O Lu O O O Lu Lu O O O Lu O Lu O O Lu Lu O O Lu O Lu O O O Lu Lu O O O Lu O Lu O O Lu Lu O O Lu O Lu O O O Lu Lu O O O Lu O Lu O O Lu Lu O O Lu O Lu O O O Lu Lu O O O Lu O Lu O O Lu Lu O O Lu O Lu O O O Lu Lu O O O Lu O Lu O O Lu Lu O O Lu O Lu O O O Lu Lu O O O Lu O Lu O O Lu Lu O O Lu O Lu O O O Lu Lu O O O Lu", "substrate_atoms": 165, "positions_from_the_learned_potential_A": [[-11.77, 2.26, 7.53], [-9.81, 1.13, 8.16], [-11.77, 0.01, 9.7], [-11.78, 2.26, 11.19], [-9.81, 1.13, 11.86], [-11.77, 2.27, 13.63], [-9.81, 1.13, 14.29], [-11.77, -0.0, 15.78], [-11.77, 2.27, 17.27], [-9.81, 1.13, 17.93], [-11.77, 2.31, 19.68], [-9.78, 1.25, 20.32], [-11.86, -0.28, 21.84], [-12.07, 1.93, 24.02], [-9.9, 0.79, 24.11], [-13.74, 5.66, 7.53], [-11.78, 4.53, 8.16], [-13.73, 3.4, 9.7], [-13.74, 5.66, 11.19], [-11.77, 4.53, 11.86], [-13.73, 5.66, 13.63], [-11.77, 4.53, 14.29], [-13.73, 3.4, 15.78], [-13.73, 5.66, 17.27], [-11.77, 4.53, 17.93], [-13.71, 5.56, 19.75], [-11.74, 4.49, 20.46], [-13.55, 2.69, 22.12], [-13.55, 6.05, 23.69], [-11.44, 4.46, 24.05], [-7.85, 2.26, 7.53], [-5.89, 1.13, 8.16], [-7.85, 0.01, 9.7], [-7.85, 2.26, 11.19], [-5.88, 1.13, 11.86], [-7.85, 2.27, 13.63], [-5.89, 1.13, 14.29], [-7.85, -0.0, 15.78], [-7.85, 2.27, 17.27], [-5.89, 1.13, 17.93], [-7.87, 2.32, 19.61], [-5.97, 1.2, 20.39], [-8.1, 0.46, 21.84], [-8.21, 2.38, 23.6], [-6.22, 1.31, 24.09], [-9.81, 5.66, 7.53], [-7.85, 4.53, 8.16], [-9.81, 3.4, 9.7], [-9.81, 5.66, 11.19], [-7.85, 4.53, 11.86], [-9.81, 5.66, 13.63], [-7.85, 4.53, 14.29], [-9.81, 3.4, 15.78], [-9.81, 5.66, 17.27], [-7.85, 4.53, 17.93], [-9.88, 5.68, 19.72], [-7.81, 4.56, 20.35], [-9.55, 3.55, 21.82], [-9.67, 5.81, 23.27], [-7.78, 4.76, 24.25], [-9.81, -1.14, 7.53], [-9.81, 7.92, 8.16], [-11.77, 6.8, 9.7], [-9.81, -1.13, 11.19], [-9.81, 7.93, 11.86], [-9.81, -1.13, 13.63], [-9.81, 7.93, 14.29], [-11.77, 6.8, 15.78], [-9.81, -1.13, 17.27], [-9.81, 7.93, 17.93], [-9.77, -1.16, 19.86], [-9.71, 7.88, 20.38], [-11.97, 6.77, 21.99], [-9.68, -1.02, 22.83], [-9.61, 8.13, 23.15], [-3.93, 2.26, 7.53], [-1.96, 1.13, 8.16], [-3.92, 0.01, 9.7], [-3.93, 2.26, 11.19], [-1.96, 1.13, 11.86], [-3.92, 2.27, 13.63], [-1.96, 1.13, 14.29], [-3.92, -0.0, 15.78], [-3.92, 2.27, 17.27], [-1.96, 1.13, 17.93], [-3.97, 2.3, 19.63], [-2.19, 1.12, 20.36], [-4.35, 0.59, 21.97], [-4.23, 2.51, 23.42], [-2.19, 0.93, 24.09], [-5.89, 5.66, 7.53], [-3.93, 4.53, 8.16], [-5.88, 3.4, 9.7], [-5.89, 5.66, 11.19], [-3.92, 4.53, 11.86], [-5.89, 5.66, 13.63], [-3.92, 4.53, 14.29], [-5.89, 3.4, 15.78], [-5.89, 5.66, 17.27], [-3.92, 4.53, 17.93], [-5.79, 5.73, 19.71], [-3.85, 4.58, 20.36], [-5.71, 3.62, 21.96], [-5.81, 5.83, 23.28], [-4.03, 4.91, 24.43], [-5.89, -1.14, 7.53], [-5.89, 7.92, 8.16], [-7.85, 6.8, 9.7], [-5.89, -1.13, 11.19], [-5.88, 7.93, 11.86], [-5.89, -1.13, 13.63], [-5.89, 7.93, 14.29], [-7.85, 6.8, 15.78], [-5.89, -1.13, 17.27], [-5.89, 7.93, 17.93], [-5.88, -1.12, 19.78], [-5.92, 7.91, 20.44], [-7.79, 6.55, 21.7], [-5.6, -0.93, 23.61], [-5.62, 8.16, 22.94], [-13.74, -1.14, 7.53], [-11.78, -2.27, 8.16], [-13.73, -3.39, 9.7], [-13.74, -1.13, 11.19], [-11.77, -2.26, 11.86], [-13.73, -1.13, 13.63], [-11.77, -2.27, 14.29], [0.0, 0.0, 15.78], [-13.73, -1.13, 17.27], [-11.77, -2.27, 17.93], [-13.86, -1.26, 19.89], [-11.78, -2.34, 20.32], [-15.58, 6.57, 22.12], [-13.97, -1.33, 22.94], [-12.44, -2.11, 24.47], [-1.96, 5.66, 7.53], [-13.74, 1.13, 8.16], [-1.96, 3.4, 9.7], [-1.96, 5.66, 11.19], [-13.73, 1.13, 11.86], [-1.96, 5.66, 13.63], [-13.73, 1.13, 14.29], [-1.96, 3.4, 15.78], [-1.96, 5.66, 17.27], [-13.73, 1.13, 17.93], [-1.87, 5.66, 19.67], [-13.65, 1.13, 20.39], [-2.26, 3.36, 22.03], [-1.87, 5.43, 23.58], [-13.87, 0.5, 24.3], [-3.93, 9.06, 7.53], [-1.96, 7.92, 8.16], [-3.92, 6.8, 9.7], [-3.93, 9.06, 11.19], [-1.96, 7.93, 11.86], [-3.92, 9.06, 13.63], [-1.96, 7.93, 14.29], [-3.92, 6.8, 15.78], [-3.92, 9.06, 17.27], [-1.96, 7.93, 17.93], [-3.94, 9.05, 19.8], [-1.99, 7.87, 20.43], [-3.46, 6.59, 21.98], [-3.51, 8.87, 23.7], [-15.04, 4.35, 24.08], [-10.13, 0.91, 42.87], [-5.61, 3.27, 42.63], [-6.82, 1.51, 42.76], [-7.73, 7.37, 42.7], [-8.79, 2.5, 42.45], [-9.76, 7.62, 42.43], [-9.87, -2.14, 42.61], [-2.79, 0.2, 42.31], [-11.95, 1.79, 42.29], [-7.36, 4.23, 42.23], [-9.81, -0.4, 41.21], [-9.71, 6.19, 40.95], [-5.06, 2.42, 40.83], [-7.73, -1.16, 40.89], [-6.62, 0.76, 40.75], [-13.44, -0.92, 40.88], [-4.89, -0.43, 40.59], [-8.7, 1.53, 40.54], [-11.71, 0.38, 40.64], [-3.3, 1.17, 40.51], [-13.19, -2.45, 39.26], [-10.0, 7.61, 39.16], [-10.0, -1.54, 39.2], [-10.55, 3.18, 38.94], [-6.31, 8.49, 38.91], [-5.34, 3.42, 38.89], [-7.97, 7.03, 38.88], [-6.57, 1.57, 38.63], [-8.53, 2.61, 38.64], [-3.36, 2.51, 38.55], [-13.26, -1.19, 37.33], [-4.86, -0.35, 37.23], [-7.86, -1.54, 37.25], [-11.68, 0.44, 37.18], [-9.95, -0.77, 37.1], [-3.12, 0.96, 37.06], [-8.89, 1.16, 36.99], [-11.51, -2.4, 36.93], [-8.83, 4.04, 36.88], [-6.81, 0.36, 36.82], [-11.13, 5.95, 35.58], [-6.51, 8.42, 35.5], [-13.77, -0.21, 35.47], [-6.66, 1.99, 35.38], [-9.76, 7.66, 35.26], [-8.77, 2.56, 35.26], [-10.89, 3.14, 35.14], [-9.67, -1.46, 35.04], [-13.0, 6.9, 35.01], [-6.42, -0.83, 34.93], [-2.89, 1.37, 33.69], [-8.72, 1.08, 33.64], [-11.92, 0.73, 33.58], [-8.66, 3.96, 33.53], [-13.49, -0.9, 33.42], [-6.58, 0.76, 33.45], [-11.75, -2.11, 33.33], [-9.68, 6.67, 33.26], [-4.84, 2.08, 33.28], [-10.17, -0.48, 33.18], [-6.32, -0.77, 31.95], [-9.0, 2.51, 31.89], [-3.13, 0.14, 31.89], [-9.57, -1.91, 31.67], [-5.34, 3.41, 31.62], [-12.21, 1.71, 31.62], [-6.99, 1.94, 31.58], [-13.43, -0.11, 31.35], [-9.52, 7.72, 31.35], [-10.24, 0.8, 31.29], [-6.39, 0.48, 30.06], [-11.71, -2.04, 29.9], [-8.81, 3.64, 30.03], [-4.8, 2.12, 29.94], [-3.08, 0.92, 29.84], [-9.98, -0.72, 29.73], [-9.86, 6.3, 29.65], [-4.67, -0.77, 29.59], [-7.85, -1.06, 29.55], [-13.7, -1.34, 29.52], [-10.04, 0.92, 28.26], [-5.43, 3.31, 28.24], [-6.84, 1.55, 28.27], [-7.71, 7.07, 27.94], [-8.7, 2.64, 28.04], [-9.81, 7.77, 27.75], [-9.95, -1.88, 27.68], [-2.84, 0.15, 27.84], [-11.99, 1.84, 27.75], [-7.31, 4.28, 27.66], [-9.62, 0.04, 26.3], [-9.75, 6.21, 25.99], [-4.76, 2.38, 26.37], [-7.61, -0.86, 26.31], [-6.42, 0.93, 26.24], [-13.29, -0.87, 26.15], [-4.7, -0.43, 25.83], [-8.43, 1.92, 26.01], [-11.68, 0.51, 26.05], [-3.06, 1.2, 26.08], [-4.24, 7.71, 42.87], [-13.46, 6.67, 42.63], [-14.67, 4.91, 42.76], [-13.62, 0.57, 42.7], [-2.9, 9.3, 42.45], [-1.91, 4.22, 42.43], [-3.98, 4.66, 42.61], [-10.64, 3.6, 42.31], [-6.06, 8.58, 42.29], [-13.25, -2.56, 42.23], [-3.92, 6.4, 41.21], [-1.87, 2.79, 40.95], [-12.91, 5.82, 40.83], [-1.84, 5.63, 40.89], [-14.47, 4.16, 40.75], [-7.55, 5.87, 40.88], [-12.73, 2.97, 40.59], [-2.82, 8.32, 40.54], [-5.82, 7.18, 40.64], [-11.15, 4.57, 40.51], [-7.31, 4.35, 39.26], [-2.15, 4.21, 39.16], [-4.12, 5.25, 39.2], [-2.7, -0.21, 38.94], [-12.19, 1.69, 38.91], [-13.19, 6.82, 38.89], [-13.85, 0.24, 38.88], [-14.42, 4.97, 38.63], [-2.65, 9.41, 38.64], [-11.21, 5.91, 38.55], [-7.37, 5.6, 37.33], [-12.71, 3.04, 37.23], [-1.98, 5.25, 37.25], [-5.79, 7.24, 37.18], [-4.06, 6.03, 37.1], [-10.97, 4.36, 37.06], [-3.0, 7.96, 36.99], [-5.62, 4.4, 36.93], [-0.98, 0.64, 36.88], [-14.66, 3.75, 36.82], [-3.28, 2.55, 35.58], [-12.4, 1.62, 35.5], [-7.88, 6.58, 35.47], [-14.5, 5.38, 35.38], [-1.91, 4.26, 35.26], [-2.89, 9.36, 35.26], [-3.04, -0.26, 35.14], [-3.78, 5.34, 35.04], [-5.15, 3.5, 35.01], [-14.26, 2.57, 34.93], [-10.74, 4.77, 33.69], [-2.83, 7.88, 33.64], [-6.03, 7.53, 33.58], [-0.81, 0.57, 33.53], [-7.6, 5.89, 33.42], [-14.42, 4.16, 33.45], [-5.87, 4.69, 33.33], [-1.84, 3.27, 33.26], [-12.69, 5.48, 33.28], [-4.29, 6.32, 33.18], [-14.17, 2.63, 31.95], [-3.12, 9.3, 31.89], [-10.98, 3.54, 31.89], [-3.68, 4.89, 31.67], [-13.19, 6.81, 31.62], [-6.32, 8.51, 31.62], [-14.84, 5.34, 31.58], [-7.55, 6.68, 31.35], [-1.68, 4.32, 31.35], [-4.35, 7.6, 31.29], [-14.23, 3.9, 30.05], [-5.82, 4.76, 29.95], [-1.0, 0.13, 29.98], [-12.68, 5.58, 29.83], [-10.91, 4.4, 29.86], [-4.07, 6.05, 29.77], [-2.02, 2.85, 29.7], [-12.46, 2.73, 29.67], [-1.93, 5.75, 29.59], [-7.77, 5.52, 29.54], [-4.41, 7.53, 28.21], [-13.42, 6.79, 28.13], [-14.81, 4.89, 28.22], [-13.45, 0.32, 28.14], [-2.95, 9.29, 28.0], [-1.86, 4.25, 27.87], [-3.97, 4.8, 27.89], [-10.6, 3.71, 27.8], [-6.19, 8.56, 27.59], [-13.35, -2.54, 27.6], [-4.0, 6.26, 26.35], [-1.67, 2.67, 26.48], [-13.13, 5.85, 26.14], [-1.91, 5.7, 26.21], [-14.65, 4.14, 26.21], [-7.69, 5.69, 26.2], [-12.77, 3.05, 26.14], [-3.12, 8.36, 25.98], [-5.98, 6.79, 25.63], [-11.36, 4.76, 26.12]], "relaxed_positions_A": [[-11.77, 2.26, 7.53], [-9.81, 1.13, 8.16], [-11.77, 0.01, 9.7], [-11.78, 2.26, 11.19], [-9.81, 1.13, 11.86], [-11.77, 2.27, 13.63], [-9.81, 1.13, 14.29], [-11.77, 0.0, 15.78], [-11.77, 2.27, 17.27], [-9.81, 1.13, 17.93], [-11.76, 2.29, 19.67], [-9.78, 1.24, 20.34], [-11.82, -0.21, 21.85], [-12.03, 1.94, 24.01], [-9.88, 0.81, 24.11], [-13.74, 5.66, 7.53], [-11.78, 4.53, 8.16], [-13.73, 3.4, 9.7], [-13.74, 5.66, 11.19], [-11.77, 4.53, 11.86], [-13.73, 5.66, 13.63], [-11.77, 4.53, 14.29], [-13.73, 3.4, 15.78], [-13.73, 5.66, 17.27], [-11.77, 4.53, 17.93], [-13.72, 5.57, 19.77], [-11.76, 4.46, 20.49], [-13.52, 2.8, 22.05], [-13.57, 6.03, 23.68], [-11.45, 4.46, 24.06], [-7.85, 2.26, 7.53], [-5.89, 1.13, 8.16], [-7.85, 0.01, 9.7], [-7.85, 2.26, 11.19], [-5.88, 1.13, 11.86], [-7.85, 2.27, 13.63], [-5.89, 1.13, 14.29], [-7.85, 0.0, 15.78], [-7.85, 2.27, 17.27], [-5.89, 1.13, 17.93], [-7.87, 2.32, 19.62], [-5.97, 1.19, 20.41], [-8.06, 0.37, 21.81], [-8.17, 2.37, 23.6], [-6.2, 1.29, 24.1], [-9.81, 5.66, 7.53], [-7.85, 4.53, 8.16], [-9.81, 3.4, 9.7], [-9.81, 5.66, 11.19], [-7.85, 4.53, 11.86], [-9.81, 5.66, 13.63], [-7.85, 4.53, 14.29], [-9.81, 3.4, 15.78], [-9.81, 5.66, 17.27], [-7.85, 4.53, 17.93], [-9.87, 5.68, 19.76], [-7.82, 4.56, 20.36], [-9.58, 3.47, 21.82], [-9.69, 5.81, 23.27], [-7.79, 4.78, 24.25], [-9.81, -1.14, 7.53], [-9.81, 7.92, 8.16], [-11.77, 6.8, 9.7], [-9.81, -1.13, 11.19], [-9.81, 7.93, 11.86], [-9.81, -1.13, 13.63], [-9.81, 7.93, 14.29], [-11.77, 6.8, 15.78], [-9.81, -1.13, 17.27], [-9.81, 7.93, 17.93], [-9.79, -1.16, 19.82], [-9.73, 7.91, 20.38], [-11.96, 6.77, 21.99], [-9.7, -1.04, 22.9], [-9.64, 8.09, 23.28], [-3.93, 2.26, 7.53], [-1.96, 1.13, 8.16], [-3.92, 0.01, 9.7], [-3.93, 2.26, 11.19], [-1.96, 1.13, 11.86], [-3.92, 2.27, 13.63], [-1.96, 1.13, 14.29], [-3.92, 0.0, 15.78], [-3.92, 2.27, 17.27], [-1.96, 1.13, 17.93], [-3.96, 2.3, 19.64], [-2.19, 1.11, 20.38], [-4.3, 0.58, 21.95], [-4.22, 2.49, 23.42], [-2.18, 0.94, 24.1], [-5.89, 5.66, 7.53], [-3.93, 4.53, 8.16], [-5.88, 3.4, 9.7], [-5.89, 5.66, 11.19], [-3.92, 4.53, 11.86], [-5.89, 5.66, 13.63], [-3.92, 4.53, 14.29], [-5.89, 3.4, 15.78], [-5.89, 5.66, 17.27], [-3.92, 4.53, 17.93], [-5.81, 5.72, 19.73], [-3.85, 4.57, 20.37], [-5.75, 3.58, 21.98], [-5.8, 5.83, 23.3], [-4.02, 4.94, 24.44], [-5.89, -1.14, 7.53], [-5.89, 7.92, 8.16], [-7.85, 6.8, 9.7], [-5.89, -1.13, 11.19], [-5.88, 7.93, 11.86], [-5.89, -1.13, 13.63], [-5.89, 7.93, 14.29], [-7.85, 6.8, 15.78], [-5.89, -1.13, 17.27], [-5.89, 7.93, 17.93], [-5.88, -1.12, 19.77], [-5.92, 7.92, 20.46], [-7.79, 6.59, 21.71], [-5.62, -0.97, 23.62], [-5.62, 8.16, 22.96], [-13.74, -1.14, 7.53], [-11.78, -2.27, 8.16], [-13.73, -3.39, 9.7], [-13.74, -1.13, 11.19], [-11.77, -2.26, 11.86], [-13.73, -1.13, 13.63], [-11.77, -2.27, 14.29], [0.0, 0.0, 15.78], [-13.73, -1.13, 17.27], [-11.77, -2.27, 17.93], [-13.85, -1.25, 19.92], [-11.77, -2.34, 20.32], [-15.59, 6.56, 22.13], [-13.95, -1.32, 22.94], [-12.39, -2.08, 24.44], [-1.96, 5.66, 7.53], [-13.74, 1.13, 8.16], [-1.96, 3.4, 9.7], [-1.96, 5.66, 11.19], [-13.73, 1.13, 11.86], [-1.96, 5.66, 13.63], [-13.73, 1.13, 14.29], [-1.96, 3.4, 15.78], [-1.96, 5.66, 17.27], [-13.73, 1.13, 17.93], [-1.88, 5.65, 19.67], [-13.65, 1.14, 20.4], [-2.25, 3.38, 22.05], [-1.87, 5.43, 23.6], [-13.85, 0.51, 24.28], [-3.93, 9.06, 7.53], [-1.96, 7.92, 8.16], [-3.92, 6.8, 9.7], [-3.93, 9.06, 11.19], [-1.96, 7.93, 11.86], [-3.92, 9.06, 13.63], [-1.96, 7.93, 14.29], [-3.92, 6.8, 15.78], [-3.92, 9.06, 17.27], [-1.96, 7.93, 17.93], [-3.94, 9.05, 19.82], [-1.97, 7.86, 20.46], [-3.49, 6.57, 21.97], [-3.53, 8.88, 23.72], [-15.03, 4.33, 24.1], [-10.12, 0.92, 42.79], [-5.61, 3.28, 42.55], [-6.82, 1.52, 42.68], [-7.73, 7.38, 42.62], [-8.78, 2.51, 42.38], [-9.75, 7.63, 42.35], [-9.86, -2.13, 42.53], [-2.78, 0.21, 42.23], [-11.94, 1.79, 42.21], [-7.35, 4.24, 42.15], [-9.8, -0.39, 41.13], [-9.71, 6.19, 40.87], [-5.05, 2.43, 40.75], [-7.73, -1.16, 40.82], [-6.62, 0.77, 40.67], [-13.43, -0.92, 40.8], [-4.88, -0.42, 40.51], [-8.7, 1.53, 40.47], [-11.7, 0.39, 40.56], [-3.29, 1.18, 40.43], [-13.19, -2.44, 39.19], [-9.99, 7.61, 39.08], [-10.0, -1.54, 39.13], [-10.54, 3.19, 38.87], [-6.3, 8.5, 38.83], [-5.34, 3.43, 38.81], [-7.96, 7.04, 38.81], [-6.57, 1.58, 38.56], [-8.53, 2.62, 38.57], [-3.36, 2.52, 38.48], [-13.25, -1.19, 37.25], [-4.85, -0.35, 37.16], [-7.86, -1.54, 37.18], [-11.67, 0.45, 37.11], [-9.94, -0.76, 37.02], [-3.12, 0.97, 36.98], [-8.88, 1.17, 36.91], [-11.5, -2.39, 36.86], [-8.82, 4.05, 36.8], [-6.8, 0.36, 36.75], [-11.13, 5.96, 35.5], [-6.5, 8.43, 35.42], [-13.76, -0.2, 35.4], [-6.65, 1.99, 35.3], [-9.75, 7.67, 35.18], [-8.77, 2.57, 35.18], [-10.88, 3.14, 35.06], [-9.66, -1.45, 34.97], [-13.0, 6.91, 34.94], [-6.41, -0.82, 34.86], [-2.88, 1.38, 33.61], [-8.71, 1.09, 33.56], [-11.92, 0.74, 33.51], [-8.65, 3.97, 33.45], [-13.48, -0.9, 33.34], [-6.57, 0.77, 33.38], [-11.75, -2.1, 33.26], [-9.68, 6.67, 33.19], [-4.83, 2.09, 33.21], [-10.17, -0.47, 33.11], [-6.31, -0.76, 31.87], [-9.0, 2.52, 31.82], [-3.13, 0.15, 31.81], [-9.56, -1.9, 31.59], [-5.34, 3.42, 31.55], [-12.2, 1.72, 31.54], [-6.99, 1.94, 31.5], [-13.43, -0.11, 31.28], [-9.52, 7.72, 31.27], [-10.23, 0.81, 31.22], [-6.37, 0.48, 30.01], [-11.71, -2.03, 29.85], [-8.82, 3.66, 29.97], [-4.79, 2.13, 29.89], [-3.07, 0.93, 29.79], [-9.96, -0.73, 29.68], [-9.84, 6.3, 29.6], [-4.65, -0.76, 29.54], [-7.84, -1.06, 29.51], [-13.69, -1.33, 29.47], [-10.02, 0.93, 28.23], [-5.44, 3.32, 28.21], [-6.84, 1.57, 28.25], [-7.71, 7.09, 27.92], [-8.69, 2.64, 28.02], [-9.8, 7.77, 27.73], [-9.94, -1.88, 27.67], [-2.82, 0.13, 27.82], [-11.98, 1.83, 27.72], [-7.32, 4.29, 27.64], [-9.6, 0.04, 26.31], [-9.77, 6.2, 26.04], [-4.76, 2.35, 26.39], [-7.61, -0.85, 26.32], [-6.42, 0.92, 26.24], [-13.3, -0.85, 26.13], [-4.69, -0.44, 25.83], [-8.4, 1.89, 26.01], [-11.65, 0.49, 26.04], [-3.05, 1.2, 26.09], [-4.24, 7.72, 42.79], [-13.46, 6.68, 42.55], [-14.66, 4.91, 42.68], [-13.61, 0.58, 42.62], [-2.9, 9.31, 42.38], [-1.9, 4.23, 42.35], [-3.98, 4.67, 42.53], [-10.63, 3.61, 42.23], [-6.05, 8.59, 42.21], [-13.24, -2.56, 42.15], [-3.91, 6.41, 41.13], [-1.86, 2.8, 40.87], [-12.9, 5.83, 40.75], [-1.84, 5.64, 40.82], [-14.46, 4.17, 40.67], [-7.55, 5.88, 40.8], [-12.73, 2.98, 40.51], [-2.81, 8.33, 40.47], [-5.81, 7.18, 40.56], [-11.14, 4.57, 40.43], [-7.3, 4.35, 39.19], [-2.14, 4.22, 39.08], [-4.11, 5.26, 39.13], [-2.7, -0.21, 38.87], [-12.19, 1.7, 38.83], [-13.18, 6.82, 38.81], [-13.85, 0.24, 38.81], [-14.42, 4.98, 38.56], [-2.64, 9.42, 38.57], [-11.2, 5.92, 38.48], [-7.37, 5.61, 37.25], [-12.7, 3.05, 37.16], [-1.97, 5.26, 37.18], [-5.79, 7.25, 37.11], [-4.05, 6.04, 37.02], [-10.97, 4.37, 36.98], [-2.99, 7.97, 36.91], [-5.62, 4.4, 36.86], [-0.98, 0.65, 36.8], [-14.65, 3.76, 36.75], [-3.28, 2.56, 35.5], [-12.39, 1.63, 35.42], [-7.87, 6.59, 35.4], [-14.5, 5.39, 35.3], [-1.9, 4.27, 35.18], [-2.88, 9.37, 35.18], [-3.03, -0.25, 35.06], [-3.78, 5.35, 34.97], [-5.15, 3.51, 34.94], [-14.26, 2.58, 34.86], [-10.73, 4.78, 33.61], [-2.83, 7.89, 33.56], [-6.03, 7.54, 33.51], [-0.8, 0.57, 33.45], [-7.59, 5.9, 33.34], [-14.42, 4.17, 33.38], [-5.86, 4.69, 33.26], [-1.83, 3.28, 33.19], [-12.68, 5.49, 33.21], [-4.28, 6.33, 33.11], [-14.16, 2.64, 31.87], [-3.11, 9.31, 31.82], [-10.97, 3.55, 31.81], [-3.68, 4.89, 31.59], [-13.18, 6.82, 31.55], [-6.31, 8.52, 31.54], [-14.84, 5.34, 31.5], [-7.54, 6.69, 31.28], [-1.67, 4.32, 31.27], [-4.35, 7.6, 31.22], [-14.21, 3.91, 30.0], [-5.82, 4.76, 29.9], [-1.01, 0.17, 29.93], [-12.67, 5.58, 29.78], [-10.91, 4.39, 29.8], [-4.06, 6.04, 29.73], [-2.0, 2.86, 29.65], [-12.45, 2.74, 29.62], [-1.92, 5.75, 29.54], [-7.77, 5.52, 29.49], [-4.39, 7.54, 28.19], [-13.43, 6.81, 28.1], [-14.81, 4.92, 28.2], [-13.46, 0.32, 28.08], [-2.93, 9.3, 27.98], [-1.86, 4.25, 27.84], [-3.96, 4.8, 27.87], [-10.59, 3.67, 27.78], [-6.16, 8.54, 27.58], [-13.35, -2.53, 27.56], [-3.99, 6.27, 26.36], [-1.67, 2.68, 26.45], [-13.13, 5.83, 26.14], [-1.91, 5.72, 26.23], [-14.64, 4.13, 26.22], [-7.7, 5.71, 26.21], [-12.76, 3.05, 26.14], [-3.1, 8.37, 25.99], [-5.97, 6.78, 25.65], [-11.37, 4.75, 26.13]], "largest_force_eV_per_A": 0.02}, "notes_on_the_results": {"known_limit": "Where our DFT code holds a lanthanide's 4f shell in the core, it uses pslibrary's PAW files with an added f projector. That projector was set by agreement with VASP, so a repeat in VASP isn't wholly independent. "}, "run_times": ["structure search with the learned potential PET-MAD and D3 (365 atoms): 917 s on 16 vCPUs (AMD EPYC).", "r²SCAN+rVV10 potentials and edges of a bulk crystal in our DFT code (5 atoms): 6 s on 16 vCPUs (AMD EPYC).", "HSE06 band edges of a bulk crystal in our DFT code (5 atoms): 7 s on 16 vCPUs (AMD EPYC).", "r²SCAN+rVV10 potentials and edges of a bulk crystal in our DFT code (40 atoms): 13 s on 16 vCPUs (AMD EPYC).", "HSE06 band edges of a bulk crystal in our DFT code (40 atoms): 102 s on 60 vCPUs (AMD EPYC).", "r²SCAN+rVV10 relaxation of a slab in our DFT code, 2 runs (365 atoms): 3,724 to 4,157 s each on 60 vCPUs (AMD EPYC).", "r²SCAN+rVV10 single point of a slab in our DFT code, 2 runs (365 atoms): 1,609 to 1,778 s each on 60 vCPUs (Intel Xeon).", "r²SCAN+rVV10 relaxation of a slab in our DFT code (165 atoms): 74 s on 16 vCPUs (AMD EPYC).", "r²SCAN+rVV10 single point of a slab in our DFT code (165 atoms): 90 s on 16 vCPUs (Intel Xeon).", "r²SCAN+rVV10 relaxation of a slab in our DFT code, 2 runs (200 atoms): 1,366 to 1,604 s each on 16 vCPUs (AMD EPYC).", "r²SCAN+rVV10 single point of a slab in our DFT code, 2 runs (200 atoms): 597 to 627 s each on 16 vCPUs (AMD EPYC)."]}